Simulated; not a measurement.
{"formula": "Sc2Mn3", "space_group": "Cmce", "property": "orbital make-up of the electronic states", "method": {"name": "r²SCAN, with Löwdin's projections of the states", "program": "our DFT code", "known_error": "In our tests on 61 crystals, our DFT code and VASP agreed within 0.05 eV on a centre and 1 point on a share nine times in ten, but another choice of orbitals often changes a share by 10 to 60% of itself, and typically moves a centre by 0.1 eV, or by 0.3 for an early metal's d and 0.7 for a metal's p."}, "notes": ["Our DFT code projects the states on free atoms' orbitals, made orthogonal by Löwdin's method, and our own script averages over energy, so counts and shares are approximate.", "A shell's centre is the mean energy of the middle 80% of its filled states, over all its element's atoms, and its marks are the means around their 10% and 90% points. Its count includes its share of the bonds, so a formally empty shell has one too.", "Energies are from the Fermi level, and states are counted down to −12 eV, or −17 for Sc 3d. A shell may have gaps between its marks, so its centre is a mean and needn't be a level. Weight in a distant band can pull a mark far out, and the centre too.", "Densities of states are of both spins, and are converged to about 5%, except beside narrow peaks and in dips. Those at the Fermi level are averaged over about 0.1 eV, so beside a steep edge they take in its tail.", "The rest of the states lies in shells that aren't named, such as most elements' outer s, or in no orbital, as between the atoms. Most metals' empty p shells aren't projected on, so their neighbours' counts and shares take in part of that weight.", "The d shell of Sc is wide enough to take in part of the neighbours' states, so its weight in the filled states and at the Fermi level can be too high.", "The remaining notes are on the crystal's structure and ground state.", "r²SCAN can give a metal moments that are too large, or that the real one lacks, and can choose the wrong order.", "r²SCAN's large moments on Mn made several metals' volumes over 5% too large in our tests."], "structure": {"cell": {"a": 5.444, "b": 9.336, "c": 7.208}, "sites": [["Sc", "8f", 0, 0.1615, 0.402], ["Mn", "4a", 0, 0, 0], ["Mn", "8e", 0.25, 0.4085, 0.25]], "relaxed_in": "r²SCAN", "starting_structure": "a guess, made by putting other elements into a known structure and scaling its cell"}, "values": {"filled_shells": {"Sc 3d": {"electrons_per_atom": 1.9, "centre_eV": -1.42, "lower_mark_eV": -3.6, "upper_mark_eV": -0.2}, "Mn 3d": {"electrons_per_atom": 5.7, "centre_eV": -2.97, "lower_mark_eV": -3.8, "upper_mark_eV": -0.9}}, "states_at_the_fermi_level_per_eV_per_atom": 0.95, "mean_states_per_eV_per_atom_in_ranges_from_the_fermi_level": {"−1.5 to 0 eV": 0.87, "−0.3 to 0 eV": 1.01, "0 to 0.3 eV": 0.94, "0 to 1.5 eV": 1.3}, "shares_at_the_fermi_level_percent": {"Sc 3d": 44, "Mn 3d": 36, "the rest": 21}, "states_at_the_fermi_level_per_eV_per_atom_of_its_element": {"Sc 3d": 1.03, "Mn 3d": 0.56}}, "ground_state": {"method": "r²SCAN", "program": "our DFT code", "energy_above_hull_meV_per_atom": 150, "magnetic_order": "antiferromagnetic"}, "notes_on_the_results": {"notes": ["Within 1.5 eV of the Fermi level the density of states, per eV and atom and averaged over about 0.1 eV, is highest (1.78) at +1.05 eV. Within 1.5 eV of the Fermi level it is lowest (0.62) at −1.45 eV."]}, "run_times": {"this_property": ["Our DFT code, r²SCAN single point with density of states (20 atoms, 140 k-points, 756-point k-mesh for the density of states, spin-polarised): 83 s on 16 vCPUs (AMD EPYC)."]}}